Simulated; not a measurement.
{"formula": "Y4Al", "space_group": "I4/m", "property": "magnetic ground state among collinear orders", "method": {"name": "r²SCAN", "program": "dft", "known_error": "On metals with no moment on V to Ni or in an f shell in our tests, it told rightly whether a magnet has a net moment or is an antiferromagnet in 4 of 7, gave moments to 7 of 18 that have no magnetic order, and made weak magnets' moments several times too large. Its competing phases and elements may have used any of our builds. Put on one zero, their energies agreed within 0.13 meV per atom in nine of ten, but about one magnetic run in fifty ended in another state."}, "notes": ["The moments are spins alone, and a site's is that within a sphere whose radius is about 0.4 of its atom's shortest bond.", "r²SCAN can give a metal moments that are too large, or that the real one lacks, and can choose the wrong order."], "caution": "Some of these results are doubtful; see the notes after them.", "values": {"magnetic_order": "antiferromagnetic", "kind_of_order_is_decided_in_this_method": true, "net_moment_μB_per_formula_unit": 0.0, "site_moments_μB": {"Y": [0.13, -0.13]}, "list_of_orders": [{"order": "the ground state's order (spins opposed in all of the Y–Y pairs at 3.56 Å and none at 4.45 Å)", "energy_meV_per_magnetic_atom": -14.5}, {"order": "parallel spins", "energy_meV_per_magnetic_atom": 0}, {"order": "spins opposed in none of the Y–Y pairs at 3.56 Å and all at 4.45 Å", "energy_meV_per_magnetic_atom": 6.8}, {"order": "no moments", "energy_meV_per_magnetic_atom": 18.3}]}, "structure": {"cell": {"a": 9.018, "c": 3.68}, "sites": [["Y", "8h", 0.233, 0.4183, 0], ["Al", "2a", 0, 0, 0]], "relaxed_in": "r²SCAN", "starting_structure": "a guess, made by putting other elements into a known structure and scaling its cell"}, "ground_state": {"method": "r²SCAN", "program": "dft", "energy_above_hull_meV_per_atom": 36}, "notes_on_the_results": {"notes": ["By their coarse meshes of k-points, the list's energies can be several meV off.", "The crystal's relaxation moved far from the starting structure.", "Spins are opposed in all of the Y–Y pairs at 3.56 Å and in none at 3.65 Å.", "This is the lowest state found from nine collinear starts. The list's distances and energies, per Y, are from rougher runs with fewer k-points, on the structure relaxed from parallel spins. With the full k-points, and relaxed only where that promised a gain, this state lies 14.4 meV per Y below parallel spins. Relaxing this order promised next to no gain, so its structure is the one to which the parallel start relaxed."]}}